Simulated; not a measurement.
{"formula": "LaRh4Cu", "space_group": "P-6m2", "property": "orbital make-up of the electronic states", "method": {"name": "r²SCAN, with Löwdin's projections of the states", "program": "our DFT code", "known_error": "In our tests on 61 crystals, our DFT code and VASP agreed within 0.05 eV on a centre and 1 point on a share nine times in ten, but another choice of orbitals often changes a share by 10 to 60% of itself, and typically moves a centre by 0.1 eV, or by 0.3 for an early metal's d and 0.7 for a metal's p."}, "notes": ["Our DFT code projects the states on free atoms' orbitals, made orthogonal by Löwdin's method, and our own script averages over energy, so counts and shares are approximate.", "A shell's centre is the mean energy of the middle 80% of its filled states, over all its element's atoms, and its marks are the means around their 10% and 90% points. Its count includes its share of the bonds, so a formally empty shell has one too.", "Energies are from the Fermi level, and states are counted down to −12 eV, or −17 for La 5d. A shell may have gaps between its marks, so its centre is a mean and needn't be a level. Weight in a distant band can pull a mark far out, and the centre too.", "Densities of states are of both spins, and are converged to about 5%, except beside narrow peaks and in dips. Those at the Fermi level are averaged over about 0.1 eV, so beside a steep edge they take in its tail.", "The rest of the states lies in shells that aren't named, such as most elements' outer s, or in no orbital, as between the atoms. Most metals' empty p shells aren't projected on, so their neighbours' counts and shares take in part of that weight.", "The d shell of La is wide enough to take in part of the neighbours' states, so its weight in the filled states and at the Fermi level can be too high.", "The f shell of La is empty in the free atom, so its count is mixed in from other states, and its weight in the filled states and at the Fermi level depends much on the projection."], "structure": {"cell": {"a": 5.278, "c": 4.207}, "sites": [["La", "1a", 0, 0, 0], ["Rh", "1c", "1/3", "2/3", 0], ["Rh", "3k", 0.501, 0.499, 0.5], ["Cu", "1e", "2/3", "1/3", 0]], "relaxed_in": "r²SCAN", "starting_structure": "a guess, made by putting other elements into another crystal's structure, and relaxing or resizing it with learned potentials"}, "values": {"filled_shells": {"La 5d": {"electrons_per_atom": 2.1, "centre_eV": -2.55, "lower_mark_eV": -4.7, "upper_mark_eV": -0.7}, "La 4f": {"electrons_per_atom": 0.2, "centre_eV": -1.83, "lower_mark_eV": -4.0, "upper_mark_eV": -0.4}, "Rh 4d": {"electrons_per_atom": 8.2, "centre_eV": -2.49, "lower_mark_eV": -4.6, "upper_mark_eV": -0.6}, "Cu 3d": {"electrons_per_atom": 9.7, "centre_eV": -2.81, "lower_mark_eV": -4.1, "upper_mark_eV": -1.4}}, "states_at_the_fermi_level_per_eV_per_atom": 0.85, "mean_states_per_eV_per_atom_in_ranges_from_the_fermi_level": {"−1.5 to 0 eV": 1.4, "−0.3 to 0 eV": 0.89, "0 to 0.3 eV": 0.75, "0 to 1.5 eV": 0.63}, "shares_at_the_fermi_level_percent": {"Rh 4d": 82, "La 5d": 5, "Cu 3d": 3, "La 4f": 1, "the rest": 9}, "states_at_the_fermi_level_per_eV_per_atom_of_its_element": {"La 5d": 0.24, "La 4f": 0.057, "Rh 4d": 1.04, "Cu 3d": 0.17}}, "ground_state": {"method": "r²SCAN", "program": "our DFT code", "energy_above_hull_meV_per_atom": 0, "magnetic_order": "none"}, "notes_on_the_results": {"notes": ["Within 1.5 eV of the Fermi level the density of states, per eV and atom and averaged over about 0.1 eV, is highest (1.96) at the lower end of that range. Within 1.5 eV of the Fermi level it is lowest (0.42) at the upper end of that range."]}, "run_times": {"this_property": ["Our DFT code, r²SCAN single point with density of states (6 atoms, 576 k-points, 3,600-point k-mesh for the density of states): 68 s on 4 vCPUs (AMD EPYC)."]}}